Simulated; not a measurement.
{"material": "Fm-3m Ag(111) on Pm-3m LaAlO₃(110)", "family": "metals on semiconductors and insulators", "design": {"substrate": "LaAlO3 Pm-3m", "film": "Ag", "fit": 1}, "method": "One abrupt interface between two stoichiometric slabs in vacuum, at 0 K, with the film strained to the substrate. Indices are on the axes of each space group's standard setting. Each crystal was relaxed beforehand in r²SCAN+rVV10 in VASP. The learned potential PET-MAD ranked its faces and endings, and with D3 chose the arrangement, and but for magnetic metals and some other magnets set the film's thinning and inner displacements and each slab's far face, which DFT holds as they are. r²SCAN+rVV10 in our DFT code (PAW, 480 eV, dipole correction) relaxed up to 6 Å on each side of the interface, and the same atoms of each slab alone, for up to three pairs of endings. The values are those of the pair with the highest work of separation less the cost of its two cuts, which is the potential's less what the bare slabs gain in DFT. Band edges are those of the unstrained bulk crystals in HSE06, plus any spin–orbit shift from r²SCAN in VASP, lined up by the atoms' potentials in each slab's middle, and followed to the interface along any field there.", "check_against_measurements": {"summary": "The barriers were compared with published measurements on 249 pairs, whatever face was measured and with a pair's two barriers related by its measured gap, and were 0.45 eV off for electrons and 0.53 for holes (root mean square), with the largest misses on wide gaps. Their differences between two substrates under one metal beat predicting none, though for electrons only narrowly without the gaps of over 5 eV, but those between two metals on one substrate didn't: they were 0.44 eV off against 0.38, though 70% of those measured at 0.2 eV or more had the right sign. The works were compared with those of 62 pairs, mostly from liquid drops on ceramics or glass and then raised by 28% (the median by which the solid metals' calculated surface energies exceed their liquids' measured surface tensions), and were 0.76 J/m² too high on average, most of all on nitrides, SiC and diamond, and their differences were worse than predicting none (1.04 against 0.54 J/m²). The dipole is unchecked. Where two metals' barriers were calculated to differ by 0.65 eV or more, the measured difference was typically a third of that, so a ranking of metals is the calculation's, and may not hold in real contacts. The 25 electron barriers that were calculated at 0.6 eV or less, with 1.5 eV or more for holes, were 0.5 eV too low on average. About a fifth of the library was added after this comparison: most of its magnets, ordered alloys and semimetals, every crystal of over 24 atoms, and those with Pr, Nd or a noble gas. Eleven electron barriers with those metals, seven of them Cr's, were then 0.77 eV off, or 0.43 without Cr on BN, which was 2.2 eV too low. Three more were stopped unfinished.", "properties": {"electron barrier": {"bar": "missed, with an error in a change of substrate of 0.63 eV, against a bar of 0.40 and 1.31 for predicting no change", "least_change_taken_as_resolved": "0.65 eV"}, "hole barrier": {"bar": "missed, with an error in a change of substrate of 0.80 eV, against a bar of 0.40 and 1.71 for predicting no change", "least_change_taken_as_resolved": "0.8 eV"}}, "failed": {"a barrier's change between two metals on one substrate": "an error of 0.44 eV, against a bar of 0.40 and 0.38 for predicting no change", "work of separation": "an error in a change of 1.04 J/m², against a bar of 0.45 and 0.54 for predicting no change"}}, "warnings": ["Nothing tests how far the two crystals would react in time, or whether this interface could be grown. Other faces, endings or oxygen contents can give very different values."], "caution": "Some of these results are doubtful; see the notes after them.", "substrate": {"formula": "LaAlO3", "space_group": "Pm-3m", "lattice_lengths_A": [3.775, 3.775, 3.775], "face": "(110)", "cells_in_the_ending": 1, "outer_planes_before_relaxing": "O, LaAlO at 1.3 Å, O₂ at 2.7 Å (the cut goes through a plane of O₂, and leaves it partly filled, with O)", "on_the_relaxed_bare_face": "each element's outermost atom lies at a depth of 0.0 Å for O, 0.9 Å for La and 1.1 Å for Al", "hse06_gap_eV": 4.87, "r2scan_rvv10_gap_without_spin_orbit_coupling_eV": 4.0, "spin_orbit_coupling_included": true, "bare_ionisation_energy_eV": 7.39, "bare_electron_affinity_eV": 2.52}, "film": {"formula": "Ag", "space_group": "Fm-3m", "lattice_lengths_A": [4.083, 4.083, 4.083], "face": "(111)", "cells_in_the_ending": 1, "outer_planes_before_relaxing": "Ag, Ag at 2.4 Å", "note": "The lattice lengths are the unstrained crystal's, and the bare levels the strained film's.", "bare_work_function_eV": 4.5}, "fit": "11 cells of Ag(111) on 4 of LaAlO₃(110), with [2-31] along [001], in 80.6 Å² and 195 atoms; the film is strained by +4.0% and −2.4% in the plane and −0.4% along its normal", "values": {"electron_barrier_eV": 1.23, "hole_barrier_eV": 3.64, "work_of_separation_J_per_m2": 0.83, "shortest_distance_across_A": 2.24, "interface_dipole_eV": 0.75}, "standard_errors": {}, "definitions": {"electron_barrier_eV": "The substrate's conduction edge less the Fermi level.", "hole_barrier_eV": "The Fermi level less the substrate's valence edge.", "work_of_separation_J_per_m2": "The energy to part the interface into two relaxed slabs, with the film still strained.", "shortest_distance_across_A": "The shortest distance between an atom of the substrate and one of the film.", "interface_dipole_eV": "How far joining raises the film's levels against the substrate's, from where a common vacuum level puts them."}, "search": ["the learned potential PET-MAD, with D3's dispersion, relaxed 32 placings, and has a work of separation of 1.01 J/m² for this one", "LaAlO₃ ends, before relaxing and in one cell of its face, in O, LaAlO at 1.3 Å, O₂ at 2.7 Å (the cut goes through a plane of O₂, and leaves it partly filled, with O)"], "other_endings": [], "bonding": "shortest distance across 2.24 Å (Ag–O, the film's atom first); contacts within 1.17 times their covalent radii and 0.7 Å of both atoms' shortest: Ag–O 2.5 per nm² at 2.24–2.46 Å, Ag–La 5.0 per nm² at 3.27–3.70 Å", "structure": {"cell_A": [[7.55, 0.0, 0.0], [0.0, 10.677, 0.0], [0.0, 0.0, 43.2]], "symbols": "O La Al O O O La Al O O O La Al O O O La Al O O O La Al O O O La Al O O O La Al O O O La Al O O O La Al O O O La Al O O O La Al O O O La Al O O O La Al O O O La Al O O O La Al O O O La Al O O O La Al O O O La Al O O O La Al O O O La Al O O O La Al O O O La Al O O O La Al O O O La Al O O O La Al O O O La Al O O O La Al O O O La Al O O Ag Ag Ag Ag Ag Ag Ag Ag Ag Ag Ag Ag Ag Ag Ag Ag Ag Ag Ag Ag Ag Ag Ag Ag Ag Ag Ag Ag Ag Ag Ag Ag Ag Ag Ag Ag Ag Ag Ag Ag Ag Ag Ag Ag Ag Ag Ag Ag Ag Ag Ag Ag Ag Ag Ag", "substrate_atoms": 140, "positions_from_the_learned_potential_A": [[1.89, 4.32, 6.85], [0.0, 5.28, 7.82], [1.89, 2.82, 7.93], [0.0, 2.53, 7.75], [1.89, 1.28, 9.06], [1.89, 3.9, 9.38], [7.55, 2.65, 10.56], [1.89, 5.34, 10.54], [0.0, 5.36, 10.54], [1.89, 4.06, 11.95], [1.89, 1.38, 11.83], [0.0, 0.0, 13.21], [1.89, 2.67, 13.21], [0.0, 2.67, 13.21], [1.89, 1.33, 14.55], [1.89, 4.0, 14.55], [0.0, 2.67, 15.88], [1.89, 0.0, 15.88], [0.0, 0.0, 15.88], [1.89, 4.0, 17.22], [1.89, 1.33, 17.22], [0.0, 0.0, 18.55], [1.89, 2.67, 18.55], [0.0, 2.67, 18.55], [1.89, 1.39, 19.96], [1.89, 4.06, 19.83], [7.55, 2.66, 21.18], [1.89, 10.67, 21.23], [0.0, 0.02, 21.25], [1.87, 3.87, 22.37], [1.89, 1.21, 22.75], [7.55, 10.61, 23.92], [1.89, 2.76, 23.8], [0.01, 2.53, 23.93], [1.89, 4.22, 24.88], [1.89, 9.66, 6.85], [0.0, 10.61, 7.82], [1.89, 8.16, 7.93], [0.0, 7.87, 7.75], [1.89, 6.62, 9.06], [1.89, 9.23, 9.38], [7.55, 7.99, 10.56], [1.89, 0.0, 10.54], [0.0, 0.02, 10.54], [1.89, 9.4, 11.95], [1.89, 6.72, 11.83], [0.0, 5.34, 13.21], [1.89, 8.01, 13.21], [0.0, 8.01, 13.21], [1.89, 6.67, 14.55], [1.89, 9.34, 14.55], [0.0, 8.01, 15.88], [1.89, 5.34, 15.88], [0.0, 5.34, 15.88], [1.89, 9.34, 17.22], [1.89, 6.67, 17.22], [0.0, 5.34, 18.55], [1.89, 8.01, 18.55], [0.0, 8.01, 18.55], [1.89, 6.72, 19.96], [1.89, 9.39, 19.84], [7.55, 8.0, 21.19], [1.89, 5.33, 21.23], [0.0, 5.36, 21.24], [1.88, 9.23, 22.41], [1.89, 6.55, 22.75], [0.0, 5.29, 23.92], [1.89, 8.1, 23.83], [7.55, 7.9, 23.9], [1.89, 9.53, 24.98], [5.66, 4.32, 6.85], [3.78, 5.28, 7.82], [5.66, 2.82, 7.93], [3.78, 2.53, 7.75], [5.66, 1.28, 9.06], [5.66, 3.9, 9.38], [3.77, 2.65, 10.56], [5.66, 5.34, 10.54], [3.78, 5.36, 10.54], [5.66, 4.06, 11.95], [5.66, 1.38, 11.83], [3.77, 0.0, 13.21], [5.66, 2.67, 13.21], [3.77, 2.67, 13.21], [5.66, 1.33, 14.55], [5.66, 4.0, 14.55], [3.77, 2.67, 15.88], [5.66, 0.0, 15.88], [3.77, 0.0, 15.88], [5.66, 4.0, 17.22], [5.66, 1.33, 17.22], [3.77, 0.0, 18.55], [5.66, 2.67, 18.55], [3.77, 2.67, 18.55], [5.66, 1.38, 19.95], [5.66, 4.05, 19.85], [3.78, 2.66, 21.19], [5.66, 10.67, 21.23], [3.78, 0.02, 21.25], [5.69, 3.91, 22.42], [5.67, 1.23, 22.74], [3.77, 10.63, 23.94], [5.68, 2.76, 23.82], [3.78, 2.57, 23.88], [5.67, 4.18, 24.99], [5.66, 9.66, 6.85], [3.78, 10.61, 7.82], [5.66, 8.16, 7.93], [3.78, 7.87, 7.75], [5.66, 6.62, 9.06], [5.66, 9.23, 9.38], [3.77, 7.99, 10.56], [5.66, 0.0, 10.54], [3.78, 0.02, 10.54], [5.66, 9.4, 11.95], [5.66, 6.72, 11.83], [3.77, 5.34, 13.21], [5.66, 8.01, 13.21], [3.77, 8.01, 13.21], [5.66, 6.67, 14.55], [5.66, 9.34, 14.55], [3.77, 8.01, 15.88], [5.66, 5.34, 15.88], [3.77, 5.34, 15.88], [5.66, 9.34, 17.22], [5.66, 6.67, 17.22], [3.77, 5.34, 18.55], [5.66, 8.01, 18.55], [3.77, 8.01, 18.55], [5.66, 6.72, 19.95], [5.66, 9.39, 19.84], [3.77, 8.0, 21.19], [5.66, 5.34, 21.23], [3.78, 5.35, 21.26], [5.66, 9.24, 22.41], [5.66, 6.57, 22.74], [3.78, 5.27, 23.94], [5.65, 8.11, 23.82], [3.77, 7.91, 23.89], [5.65, 9.52, 24.98], [6.63, 3.35, 36.35], [4.96, 3.05, 34.01], [5.33, 4.68, 31.69], [6.41, 3.39, 29.34], [4.75, 3.05, 26.97], [1.13, 5.29, 36.35], [7.01, 4.99, 34.01], [7.39, 6.62, 31.69], [0.91, 5.33, 29.37], [6.7, 5.09, 27.1], [3.88, 4.32, 36.35], [2.21, 4.02, 34.01], [2.59, 5.65, 31.69], [3.67, 4.35, 29.34], [1.97, 4.08, 27.09], [0.45, 8.21, 36.35], [6.33, 7.9, 34.01], [6.7, 9.54, 31.69], [0.21, 8.27, 29.35], [6.12, 7.93, 26.97], [3.19, 7.23, 36.35], [1.52, 6.93, 34.01], [1.9, 8.57, 31.69], [2.93, 7.32, 29.4], [1.26, 6.94, 27.01], [5.94, 6.26, 36.35], [4.27, 5.96, 34.01], [4.65, 7.59, 31.69], [5.71, 6.34, 29.39], [3.99, 6.11, 27.13], [7.31, 0.44, 36.35], [5.64, 0.14, 34.01], [6.02, 1.77, 31.69], [7.09, 0.49, 29.34], [5.4, 0.23, 26.98], [2.51, 10.15, 36.35], [0.84, 9.85, 34.01], [1.21, 0.8, 31.69], [2.3, 10.21, 29.38], [0.64, 9.9, 27.09], [5.25, 9.18, 36.35], [3.58, 8.87, 34.01], [3.96, 10.51, 31.69], [5.03, 9.23, 29.32], [3.33, 8.9, 27.03], [1.82, 2.38, 36.35], [0.15, 2.08, 34.01], [0.53, 3.71, 31.69], [1.59, 2.44, 29.36], [7.51, 2.07, 26.96], [4.57, 1.41, 36.35], [2.9, 1.11, 34.01], [3.27, 2.74, 31.69], [4.35, 1.46, 29.33], [2.67, 1.19, 27.02]], "relaxed_positions_A": [[1.89, 4.32, 6.85], [0.0, 5.28, 7.82], [1.89, 2.82, 7.93], [0.0, 2.53, 7.75], [1.89, 1.28, 9.06], [1.89, 3.9, 9.38], [7.55, 2.65, 10.56], [1.89, 5.34, 10.54], [0.0, 5.36, 10.54], [1.89, 4.06, 11.95], [1.89, 1.38, 11.83], [0.0, 0.0, 13.21], [1.89, 2.67, 13.21], [0.0, 2.67, 13.21], [1.89, 1.33, 14.55], [1.89, 4.0, 14.55], [0.0, 2.67, 15.88], [1.89, 0.0, 15.88], [0.0, 0.0, 15.88], [1.89, 4.0, 17.22], [1.89, 1.33, 17.22], [0.0, 0.0, 18.55], [1.89, 2.67, 18.55], [0.0, 2.67, 18.55], [1.89, 1.39, 19.96], [1.89, 4.07, 19.81], [7.55, 2.65, 21.2], [1.89, 10.67, 21.24], [0.0, 0.03, 21.23], [1.87, 3.86, 22.37], [1.89, 1.21, 22.75], [7.55, 10.63, 23.96], [1.89, 2.77, 23.81], [0.01, 2.55, 23.91], [1.89, 4.23, 24.88], [1.89, 9.66, 6.85], [0.0, 10.61, 7.82], [1.89, 8.16, 7.93], [0.0, 7.87, 7.75], [1.89, 6.62, 9.06], [1.89, 9.23, 9.38], [7.55, 7.99, 10.56], [1.89, 0.0, 10.54], [0.0, 0.02, 10.54], [1.89, 9.4, 11.95], [1.89, 6.72, 11.83], [0.0, 5.34, 13.21], [1.89, 8.01, 13.21], [0.0, 8.01, 13.21], [1.89, 6.67, 14.55], [1.89, 9.34, 14.55], [0.0, 8.01, 15.88], [1.89, 5.34, 15.88], [0.0, 5.34, 15.88], [1.89, 9.34, 17.22], [1.89, 6.67, 17.22], [0.0, 5.34, 18.55], [1.89, 8.01, 18.55], [0.0, 8.01, 18.55], [1.89, 6.73, 19.96], [1.89, 9.41, 19.83], [7.55, 7.99, 21.22], [1.89, 5.33, 21.23], [-0.0, 5.37, 21.23], [1.88, 9.22, 22.41], [1.89, 6.55, 22.75], [0.0, 5.3, 23.96], [1.88, 8.11, 23.84], [7.54, 7.91, 23.88], [1.88, 9.55, 24.98], [5.66, 4.32, 6.85], [3.78, 5.28, 7.82], [5.66, 2.82, 7.93], [3.78, 2.53, 7.75], [5.66, 1.28, 9.06], [5.66, 3.9, 9.38], [3.77, 2.65, 10.56], [5.66, 5.34, 10.54], [3.78, 5.36, 10.54], [5.66, 4.06, 11.95], [5.66, 1.38, 11.83], [3.77, 0.0, 13.21], [5.66, 2.67, 13.21], [3.77, 2.67, 13.21], [5.66, 1.33, 14.55], [5.66, 4.0, 14.55], [3.77, 2.67, 15.88], [5.66, 0.0, 15.88], [3.77, 0.0, 15.88], [5.66, 4.0, 17.22], [5.66, 1.33, 17.22], [3.77, 0.0, 18.55], [5.66, 2.67, 18.55], [3.77, 2.67, 18.55], [5.66, 1.38, 19.95], [5.66, 4.06, 19.83], [3.78, 2.65, 21.21], [5.66, 10.67, 21.23], [3.77, 0.02, 21.24], [5.68, 3.9, 22.41], [5.66, 1.23, 22.74], [3.77, 10.63, 23.96], [5.67, 2.77, 23.83], [3.78, 2.58, 23.88], [5.67, 4.19, 24.99], [5.66, 9.66, 6.85], [3.78, 10.61, 7.82], [5.66, 8.16, 7.93], [3.78, 7.87, 7.75], [5.66, 6.62, 9.06], [5.66, 9.23, 9.38], [3.77, 7.99, 10.56], [5.66, 0.0, 10.54], [3.78, 0.02, 10.54], [5.66, 9.4, 11.95], [5.66, 6.72, 11.83], [3.77, 5.34, 13.21], [5.66, 8.01, 13.21], [3.77, 8.01, 13.21], [5.66, 6.67, 14.55], [5.66, 9.34, 14.55], [3.77, 8.01, 15.88], [5.66, 5.34, 15.88], [3.77, 5.34, 15.88], [5.66, 9.34, 17.22], [5.66, 6.67, 17.22], [3.77, 5.34, 18.55], [5.66, 8.01, 18.55], [3.77, 8.01, 18.55], [5.66, 6.72, 19.95], [5.66, 9.4, 19.83], [3.77, 7.99, 21.22], [5.66, 5.33, 21.24], [3.77, 5.35, 21.24], [5.67, 9.24, 22.4], [5.66, 6.57, 22.74], [3.78, 5.29, 23.99], [5.66, 8.12, 23.82], [3.77, 7.93, 23.88], [5.66, 9.55, 24.97], [6.66, 3.37, 36.36], [4.99, 3.07, 34.02], [5.37, 4.7, 31.7], [6.42, 3.4, 29.36], [4.74, 3.05, 27.0], [1.17, 5.31, 36.36], [7.05, 5.01, 34.02], [7.43, 6.64, 31.7], [0.92, 5.35, 29.38], [6.69, 5.1, 27.12], [3.91, 4.34, 36.36], [2.24, 4.04, 34.02], [2.62, 5.67, 31.7], [3.69, 4.37, 29.36], [1.96, 4.08, 27.12], [0.48, 8.22, 36.36], [6.36, 7.92, 34.02], [6.74, 9.55, 31.7], [0.22, 8.27, 29.36], [6.11, 7.92, 26.97], [3.23, 7.25, 36.36], [1.56, 6.95, 34.02], [1.93, 8.58, 31.7], [2.94, 7.32, 29.41], [1.26, 6.95, 27.01], [5.97, 6.28, 36.36], [4.3, 5.98, 34.02], [4.68, 7.61, 31.7], [5.71, 6.36, 29.41], [3.98, 6.12, 27.14], [7.35, 0.46, 36.36], [5.68, 0.16, 34.02], [6.05, 1.79, 31.7], [7.1, 0.5, 29.37], [5.4, 0.23, 27.01], [2.54, 10.16, 36.36], [0.87, 9.86, 34.02], [1.25, 0.82, 31.7], [2.31, 10.22, 29.4], [0.63, 9.91, 27.12], [5.29, 9.19, 36.36], [3.62, 8.89, 34.02], [3.99, 10.52, 31.7], [5.04, 9.24, 29.33], [3.32, 8.89, 27.06], [1.86, 2.4, 36.36], [0.19, 2.1, 34.02], [0.56, 3.73, 31.7], [1.6, 2.45, 29.38], [7.5, 2.07, 26.99], [4.6, 1.43, 36.36], [2.93, 1.13, 34.02], [3.31, 2.76, 31.7], [4.36, 1.48, 29.35], [2.66, 1.19, 27.04]], "largest_force_eV_per_A": 0.047}, "notes_on_the_results": {"known_limit": "Against measurements of liquid metals on crystals with a gap, this method's works of separation did worse than predicting no change. They are those of ideal, clean faces, and can be many times the measured ones, above all on diamond, SiC and nitrides. ", "warnings": ["LaAlO₃'s bare levels, and so the dipole, are those of its partly filled plane, and may be far from a real surface's. So may the line-up, where the crystals hardly bond."]}, "run_times": ["structure search with the learned potential PET-MAD and D3 (195 atoms): 433 s on 16 vCPUs (AMD EPYC).", "r²SCAN+rVV10 potentials and edges of a bulk crystal in our DFT code (5 atoms): 4 s on 16 vCPUs (AMD EPYC).", "HSE06 band edges of a bulk crystal in our DFT code (5 atoms): 5 s on 16 vCPUs (AMD EPYC).", "r²SCAN+rVV10 relaxation of a slab in our DFT code, 3 runs (55 to 195 atoms): 45 to 588 s each on 16 vCPUs (AMD EPYC, Intel Xeon).", "r²SCAN+rVV10 single point of a slab in our DFT code, 3 runs (55 to 195 atoms): 92 to 801 s each on 16 vCPUs (AMD EPYC)."]}